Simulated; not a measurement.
{"reaction": "MoCp2Cl2 + SiH4 → Mo(SiH3)CpCl2 + CpH", "what": "Silylation in the gas: the SiH3 of SiH4 takes the place of Cp on Mo, and that leaves with its H.", "abbreviations": {"CpH": "cyclopentadiene, C5H6", "Cp": "cyclopentadienyl, C5H5"}, "about": "One reaction of two uncharged molecules in the gas. The first is a precursor for atomic layer or chemical vapour deposition, a fragment of one or the product of its earlier exchanges, and the other a co-reactant, etchant, by-product or radical that it may meet. Such reactions run where doses overlap, and are only analogues of those on a surface. The reaction was listed by rule, so the same pair may react faster in another way, and its molecules may never have been made. Each is taken as a monomer, though some, such as BH3 and many of Al's, dimerise. Formulas show which atoms are joined, and no multiple bonds.", "method": {"program": "PySCF 2.15.1, in Gaussian basis sets with density fitting. Elements beyond Kr have scalar-relativistic core potentials, and lighter ones no relativity.", "search": "The learned potential OrbMol-v2 searched each molecule's shapes, conformers and spins. It sought the path from random guesses with the bonds half made, and by drawing the free molecules together, and followed each saddle down on both sides. Isomers of one complex are taken to interconvert freely.", "structures": "The lowest few forms of each molecule and the lowest path's saddles were relaxed in ωB97X-D3(BJ), in def2-TZVP with def2-SVP on C and H. So were that path's intermediates, and the reactants' complex and the deepest one where the potential binds them by over 34 kJ/mol, in one whole spin. That functional also gave the harmonic vibrations (by finite differences), the dipoles, the Mayer bond orders and the Hirshfeld charges, whose free atoms are spherical, spin-restricted Hartree–Fock ones.", "energies": "Single points on those structures in def2-TZVPD, with no counterpoise correction. ωB97M-V is the main method, and each molecule has the spin that is lowest in it. Open shells are unrestricted, and so is a singlet saddle, pair's complex or molecule with a partly filled d shell, where ωB97X-D3(BJ) finds that lower. Those states were tested for stability only in that functional, from which the others start. The d⁰ molecules of Cr, Ru and Os were tested too, unless a doubt says otherwise, but are taken as open shells only where all four functionals prefer that by 8 kJ/mol or more, since exact exchange favours it. Other singlet molecules are restricted and untested. r²SCAN has no exact exchange, and usually puts barriers too low. Spin–orbit coupling is left out, but for the levels of free O, OH and halogen atoms, which are from separate first-order PBE0 runs in our DFT code.", "thermal_terms": "Ideal gases at 1 bar, of rigid rotors with unscaled harmonic vibrations, each in one conformer. The entropy of modes under about 100 cm⁻¹ is damped by Grimme's formula. All the methods share these terms.", "rates": "Transition-state theory from the free reactants over each saddle, with Eckart's tunnelling. That is in series with their meeting, as hard spheres 5 Å across, and with the products' parting, by detailed balance with such a meeting (or for a single product, with its falling apart at kT/h). They're forward rates, in the limit of high pressure, with any complex in a steady state. An error of 10 kJ/mol changes one eightfold at 300 °C. The shared entropies' error can be tenfold too, and isn't in the spread."}, "known_errors": ["Against measurements on small molecules, ωB97M-V missed three of our five marks. Its reaction enthalpies are off by 7 kJ/mol on average (8%) in 27 cases with no transition metal, which passed, and by 20 (24%) in 14 with one, which missed. Its 16 rates of abstraction are off threefold on average, which passed. Its 12 other rates are off twentyfold, and their changes between like cases by 106%, which missed. The worst are its only two of transition metals: Ti(NMe2)4 with NH3 is ten million times too slow, for no known reason, and Fe(CO)4 with H2, which changes spin, 20,000 times too fast. Its 20 activation energies are off by 7 kJ/mol (42%), which missed. In that order CCSD(T), which lacks that Ti case, is off by 6%, 16%, elevenfold, eightfold and 21%. Four more cases have no calculated rate. Nearly all the rates are of silanes and germanes, and none is of Mo, W, Ru, Rh or Ir, nor of an exchange between centres, a silylation, an addition to an oxo or a transfer of O.", "In 47 random cases with a rate, most of them small, a separate search from other random starts gave one over ten times higher in 1 (2%), by 300,000 times, and over ten times lower in 2.", "DFT refines only the potential's lowest saddle for a stage, unless that fails. "], "molecules": {"MoCp2Cl2": {"spin": "singlet", "reacting_bonds": ["Mo–C 2.22 Å, order 0.61; summed over that group's 5 donor atoms, 2.61"], "charges_e": ["Mo +0.50"], "dipole_D": 7.45, "symmetry_number": 1}, "SiH4": {"spin": "singlet", "reacting_bonds": ["H–Si 1.48 Å, order 0.96"], "dipole_D": 0.0, "symmetry_number": 12}, "Mo(SiH3)CpCl2": {"spin": "triplet", "other_spins_over_it_kJ_mol": {"singlet, as one determinant that mixes spins (⟨S²⟩ is 0.46 in ωB97M-V), so the pure spin's gap can be twice this": {"ωB97M-V": 12.9, "PW6B95-D3(BJ)": 5.3, "PBE0-D3(BJ)": 9.3, "r²SCAN-D4": 8.9}}, "reacting_bonds": ["Mo–Si 2.50 Å, order 0.93"], "charges_e": ["Mo +0.44"], "dipole_D": 5.84, "symmetry_number": 1}, "CpH": {"spin": "singlet", "reacting_bonds": ["H–C 1.11 Å, order 0.92"], "dipole_D": 0.49, "symmetry_number": 2}}, "reaction_enthalpy_at_298_K_kJ_mol": {"ωB97M-V": 104.3, "PW6B95-D3(BJ)": 114.9, "PBE0-D3(BJ)": 91.1, "r²SCAN-D4": 90.3, "range": "24.6 kJ/mol, 25% of their mean size", "signs": "agree"}, "of_which_zero_point_kJ_mol": 1.0, "reaction_entropy_at_298_K_J_mol_K": 57.7, "ωB97M-V_reaction_free_energy_at_1_bar_kJ_mol": {"100 °C": 83.1, "200 °C": 77.9, "300 °C": 72.8, "400 °C": 67.8}, "paths": [{"whole_spin": "singlet", "tries": 168, "path": "The lowest found. A lower one may exist.", "stages": [{"saddle_between": "the reactants' complex and the products' complex, by descents on the potential, whose saddle is like this one", "imaginary_mode_cm-1": "671i", "enthalpy_over_the_free_reactants_at_298_K_kJ_mol": {"ωB97M-V": 199.2, "PW6B95-D3(BJ)": 195.5, "PBE0-D3(BJ)": 168.2, "r²SCAN-D4": 165.1, "range": "34.1 kJ/mol, 19% of their mean size", "signs": "agree"}, "of_which_zero_point_kJ_mol": -0.8, "entropy_at_298_K_J_mol_K": -149.0, "parting": ["Mo–C 2.34 Å, order 0.65; summed over that group's 5 donor atoms, 0.89", "H–Si 2.34 Å, order 0.04"], "forming": ["Mo–Si 2.52 Å, order 0.89", "H–C 1.43 Å, order 0.30"], "other_bonds_between_the_two": ["Mo–H 1.69 Å, order 0.49", "C–Si 2.74 Å, order 0.14"], "charge_on_the_first_reactants_atoms_e": 0.14, "structure_Å": "Mo 0.00 0.00 0.00; C -1.07 -0.51 -1.93; H -1.76 -1.35 -1.93; C 0.31 -0.57 -2.22; H 0.86 -1.47 -2.48; C 0.88 0.71 -1.99; H 1.90 1.01 -2.22; C -0.18 1.58 -1.58; H -0.07 2.64 -1.36; C -1.39 0.83 -1.53; H -2.38 1.18 -1.25; C 0.27 3.14 2.68; H 0.73 4.08 2.99; C 0.45 1.85 3.34; H 1.06 1.69 4.23; C -0.28 0.90 2.69; H -0.40 -0.14 2.98; C -0.93 1.52 1.51; H -1.98 1.28 1.32; C -0.57 2.98 1.62; H -0.89 3.74 0.91; Cl 1.34 -1.88 0.45; Cl -1.74 -1.35 0.98; Si 2.35 0.84 0.32; H 2.50 2.30 0.01; H 2.75 0.65 1.73; H 3.35 0.15 -0.54; H 0.15 1.58 0.58"}], "lowest_complexes_found": [{"what": "the products' complex", "enthalpy_over_the_free_reactants_at_298_K_kJ_mol": {"ωB97M-V": 51.0, "PW6B95-D3(BJ)": 40.2, "PBE0-D3(BJ)": 28.3, "r²SCAN-D4": 42.4, "range": "22.7 kJ/mol, 56% of their mean size", "signs": "agree"}, "entropy_at_298_K_J_mol_K": -178.1, "parting": ["Mo–C 2.18 Å, order 0.67; summed over that group's 5 donor atoms, 2.56", "H–Si 3.13 Å, order 0.00"], "forming": ["Mo–Si 2.65 Å, order 0.55", "H–C 1.10 Å, order 0.93"], "other_bonds_between_the_two": ["C–Si 2.41 Å, order 0.32", "Cl–Si 2.45 Å, order 0.41"], "charge_on_the_first_reactants_atoms_e": 0.09}]}, {"whole_spin": "triplet", "tries": 240, "path": "The lowest found. A lower one may exist.", "stages": [{"saddle_between": "the reactants' complex and the products' complex, by descents on the potential, whose saddle is like this one", "imaginary_mode_cm-1": "787i", "enthalpy_over_the_free_reactants_at_298_K_kJ_mol": {"ωB97M-V": 190.8, "PW6B95-D3(BJ)": 194.7, "PBE0-D3(BJ)": 161.6, "r²SCAN-D4": 161.1, "range": "33.6 kJ/mol, 19% of their mean size", "signs": "agree"}, "of_which_zero_point_kJ_mol": -4.1, "entropy_at_298_K_J_mol_K": -131.4, "parting": ["Mo–C 2.35 Å, order 0.65; summed over that group's 5 donor atoms, 0.77", "H–Si 1.78 Å, order 0.30"], "forming": ["Mo–Si 2.66 Å, order 0.62", "H–C 1.52 Å, order 0.23"], "other_bonds_between_the_two": ["Mo–H 1.75 Å, order 0.35", "Cl–Si 2.84 Å, order 0.14"], "charge_on_the_first_reactants_atoms_e": 0.05, "spin_on_them": 1.96, "structure_Å": "Mo 0.00 0.00 0.00; C 3.61 -1.86 -0.85; H 4.39 -2.45 -0.38; C 3.85 -0.74 -1.76; H 4.84 -0.38 -2.07; C 2.66 -0.22 -2.16; H 2.50 0.62 -2.83; C 1.56 -0.97 -1.46; H 0.74 -1.30 -2.10; C 2.27 -2.03 -0.69; H 1.76 -2.77 -0.08; C -1.28 1.88 0.48; H -1.31 2.26 1.50; C -0.32 2.24 -0.51; H 0.44 3.01 -0.42; C -0.60 1.48 -1.69; H -0.05 1.52 -2.63; C -1.72 0.65 -1.42; H -2.15 -0.09 -2.09; C -2.14 0.90 -0.07; H -2.94 0.38 0.45; Cl -0.98 -2.16 -0.13; Cl 0.47 -0.40 2.28; Si 2.16 1.33 0.80; H 2.78 2.22 -0.24; H 3.22 0.47 1.37; H 1.56 2.24 1.79; H 1.67 0.19 -0.48"}]}], "rates": {"whole_spin": "triplet", "°C": [100, 200, 300, 400], "log10_rate_constant_cm3_per_molecule_and_s": {"ωB97M-V": [-39.9, -34.1, -30.4, -27.7], "PW6B95-D3(BJ)": [-40.4, -34.6, -30.7, -28.0], "PBE0-D3(BJ)": [-35.8, -30.9, -27.7, -25.4], "r²SCAN-D4": [-35.7, -30.9, -27.7, -25.4], "range": [4.7, 3.7, 3.0, 2.6]}, "ωB97M-V_log10_chance_per_collision": [-30.5, -24.8, -21.1, -18.4], "ωB97M-V_limited_at_300_°C_by": "a saddle", "ωB97M-V_tunnelling_factor_at_the_highest_saddle": [1.5, 1.3, 1.2, 1.1]}, "doubts": ["Some of these results are doubtful; see the notes after them."], "notes_on_the_results": {"doubts": ["On the potential the singlet saddle's descent towards the reactants stops in a strained form, about 145 kJ/mol over them. The way between the two wasn't sought, so the barrier may be higher.", "The rate is the triplet path's, which the reactants in their lowest spins can reach only by a change of spin. That crossing wasn't calculated, and can make it far slower.", "The singlet path, which the reactants enter with no crossing, gives a log10 rate constant of -32.0 at 300 °C in ωB97M-V, which is what would remain if they never crossed on the way in."]}, "run_times": ["search over shapes, conformers and spins, with the learned potential OrbMol-v2, 4 runs (5 to 23 atoms): 13 to 329 s each on 4 vCPUs (AMD EPYC, Intel Xeon).", "ωB97X-D3(BJ) relaxations and vibrations, and single points in four functionals, in PySCF (23 atoms): 3,498 s on 16 vCPUs (Intel Xeon).", "ωB97X-D3(BJ) relaxations and vibrations, and single points in four functionals, in PySCF, 2 runs (5 to 11 atoms): 24 to 154 s each on 4 vCPUs (AMD EPYC).", "ωB97X-D3(BJ) relaxations and vibrations, and single points in four functionals, in PySCF (17 atoms): 6,452 s on 8 vCPUs (AMD EPYC).", "search for a reaction's path, with the learned potential OrbMol-v2, 4 runs (28 atoms): 1,181 to 2,075 s each on 16 vCPUs (AMD EPYC, Intel Xeon).", "ωB97X-D3(BJ) saddle search and vibrations, and single points in four functionals, in PySCF, 2 runs (28 atoms): 5,268 to 7,375 s each on 16 vCPUs (AMD EPYC).", "ωB97X-D3(BJ) relaxation of a complex, its vibrations, and single points in four functionals, in PySCF (28 atoms): 5,277 s on 16 vCPUs (AMD EPYC)."]}